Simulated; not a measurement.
{"material": "amorphous Si₈₅Mg₁₅ oxynitride with 33% N", "family": "silicate, aluminate and oxynitride glasses", "design": {"Al": 0, "Mg": 15, "Sr": 0, "La": 0, "Y": 0, "Sc": 0, "Ta": 0, "Ti": 0, "nitrogen": 33}, "nominal_atomic_percent": {"Si": 32.84, "Mg": 5.8, "O": 41.11, "N": 20.25}, "method": "One small cell of this glass, which a learned potential quenched from the melt. r²SCAN in the DFT code relaxed the atoms without spin, in a cell whose volume the potential had set, and HSE06 was run on the result. A gap lies between a cell's highest filled and lowest empty levels at Γ, so tail and defect states count. The formation energy is from the elements' crystals and O₂ and N₂ molecules, with no correction. The quench is many orders of magnitude faster than any real melt's, and the glass has no hydrogen or pores, so a deposited film may be denser or lighter. This composition may crystallise, unmix or lose nitrogen when it is really melted.", "check_against_measurements": "None of these values has been checked against measurements.", "atoms_in_the_cell": {"Mg": 5, "N": 16, "O": 33, "Si": 26}, "shows_crystalline_order": false, "formation_energy_ev_per_atom": -2.228, "r2scan_gap_ev": 3.688, "hse06_gap_ev": 4.636, "relaxation": {"converged": true, "steps": 5, "energy_change_ev": -0.089, "largest_force_left_ev_per_angstrom": 0.05}, "structure_from_the_learned_potential": {"cubic_cell_side_angstrom": 10.025, "positions_angstrom": {"Mg": [[3.466, 0.003, 6.675], [1.836, 6.589, 4.446], [6.728, 0.12, 5.334], [1.564, 4.715, 1.06], [3.084, 2.532, 9.179]], "N": [[9.844, 2.109, 8.557], [9.303, 6.211, 4.767], [6.078, 6.759, 3.863], [2.043, 1.126, 0.272], [4.954, 6.545, 9.584], [7.027, 1.283, 8.773], [4.803, 4.615, 4.045], [0.993, 4.651, 8.999], [8.326, 8.945, 5.57], [1.827, 9.247, 2.401], [6.214, 4.837, 1.439], [7.785, 6.757, 0.232], [5.508, 3.773, 8.968], [8.311, 8.07, 2.847], [2.892, 8.322, 0.454], [9.037, 5.487, 1.987]], "O": [[4.68, 1.197, 9.211], [0.763, 1.178, 3.87], [5.42, 5.519, 6.529], [0.554, 2.529, 6.065], [6.24, 9.791, 3.378], [5.913, 8.166, 1.497], [8.986, 4.674, 7.222], [2.821, 9.919, 4.921], [0.225, 3.865, 3.92], [8.333, 4.028, 9.708], [5.157, 1.954, 3.824], [0.261, 7.682, 0.864], [4.113, 8.933, 8.236], [1.877, 6.356, 2.394], [0.66, 8.379, 4.436], [9.181, 0.832, 0.606], [3.548, 6.891, 5.174], [7.529, 4.307, 3.763], [2.699, 2.983, 4.486], [2.574, 6.8, 8.257], [2.479, 1.531, 7.545], [1.303, 5.532, 6.369], [3.484, 4.292, 0.589], [0.527, 3.103, 1.317], [6.132, 1.915, 1.303], [0.575, 9.96, 6.819], [4.874, 2.988, 6.2], [8.808, 9.467, 8.389], [5.499, 0.21, 6.744], [9.669, 7.336, 7.203], [4.142, 0.412, 1.864], [3.295, 4.33, 7.696], [6.401, 8.795, 9.078]], "Si": [[1.734, 7.759, 1.581], [3.641, 7.642, 9.127], [9.046, 4.914, 3.607], [0.534, 1.755, 0.509], [6.289, 7.538, 0.034], [9.313, 8.919, 6.963], [5.601, 0.006, 8.36], [5.441, 1.031, 2.516], [2.02, 5.343, 7.874], [9.058, 7.952, 4.415], [0.912, 1.483, 7.259], [9.556, 3.93, 8.604], [6.185, 5.078, 3.164], [8.911, 7.164, 1.49], [4.325, 3.104, 4.643], [7.82, 5.104, 0.782], [1.099, 2.627, 4.534], [4.897, 4.179, 7.338], [4.882, 6.088, 5.022], [5.956, 2.191, 9.666], [2.778, 9.932, 1.147], [1.574, 9.753, 3.978], [9.705, 5.91, 6.427], [4.928, 4.914, 0.204], [8.603, 0.88, 9.088], [6.571, 8.158, 2.954]]}}, "structure_relaxed_by_dft": {"cubic_cell_side_angstrom": 10.025, "positions_angstrom": {"Mg": [[3.449, 0.003, 6.688], [1.851, 6.613, 4.456], [6.701, 0.075, 5.327], [1.568, 4.704, 1.088], [3.061, 2.507, 9.193]], "N": [[9.849, 2.105, 8.556], [9.31, 6.222, 4.769], [6.062, 6.763, 3.854], [2.016, 1.125, 0.31], [4.955, 6.55, 9.596], [7.023, 1.272, 8.753], [4.804, 4.626, 4.034], [1.012, 4.643, 8.994], [8.317, 8.938, 5.581], [1.833, 9.241, 2.421], [6.228, 4.844, 1.427], [7.804, 6.763, 0.232], [5.495, 3.756, 8.967], [8.316, 8.074, 2.846], [2.896, 8.306, 0.464], [9.027, 5.49, 1.996]], "O": [[4.679, 1.185, 9.218], [0.771, 1.184, 3.862], [5.428, 5.518, 6.524], [0.568, 2.532, 6.061], [6.234, 9.783, 3.37], [5.929, 8.161, 1.485], [8.995, 4.681, 7.224], [2.823, 9.924, 4.929], [0.215, 3.862, 3.929], [8.339, 4.04, 9.692], [5.135, 1.951, 3.802], [0.279, 7.67, 0.872], [4.115, 8.928, 8.238], [1.885, 6.35, 2.422], [0.662, 8.392, 4.451], [9.165, 0.84, 0.606], [3.565, 6.907, 5.19], [7.526, 4.325, 3.777], [2.694, 2.984, 4.473], [2.578, 6.794, 8.267], [2.466, 1.532, 7.557], [1.312, 5.543, 6.364], [3.489, 4.292, 0.594], [0.481, 3.117, 1.303], [6.12, 1.912, 1.29], [0.566, 9.979, 6.794], [4.854, 2.995, 6.182], [8.811, 9.472, 8.39], [5.492, 0.206, 6.748], [9.696, 7.345, 7.199], [4.138, 0.391, 1.848], [3.311, 4.339, 7.684], [6.407, 8.797, 9.072]], "Si": [[1.746, 7.752, 1.609], [3.639, 7.644, 9.129], [9.043, 4.92, 3.616], [0.515, 1.752, 0.547], [6.304, 7.534, 0.023], [9.321, 8.925, 6.966], [5.594, 10.021, 8.361], [5.419, 1.021, 2.497], [2.033, 5.339, 7.869], [9.066, 7.966, 4.41], [0.905, 1.491, 7.258], [9.578, 3.918, 8.6], [6.186, 5.087, 3.152], [8.923, 7.167, 1.489], [4.319, 3.112, 4.622], [7.835, 5.11, 0.777], [1.094, 2.625, 4.535], [4.906, 4.182, 7.325], [4.888, 6.087, 5.019], [5.954, 2.176, 9.653], [2.759, 9.921, 1.145], [1.579, 9.764, 3.986], [9.718, 5.912, 6.431], [4.922, 4.912, 0.196], [8.6, 0.885, 9.088], [6.577, 8.152, 2.944]]}}, "run_times": ["a learned potential's quench at 7 K/ps in LAMMPS, 4 melts to a run, 4 runs (396 to 401 atoms): 4,690 to 5,800 s each on 4 vCPUs (AMD EPYC).", "a learned potential's quench of 6 small cells in LAMMPS (80 atoms): 274 s on 4 vCPUs (AMD EPYC).", "r²SCAN relaxation, 6 runs (78 to 80 atoms): 20 to 36 s each on 16 vCPUs (Intel Xeon).", "r²SCAN single point, 6 runs (78 to 80 atoms): 7 to 15 s each on 16 vCPUs (Intel Xeon).", "HSE06 single point, 6 runs (78 to 80 atoms): 11 to 34 s each on 16 vCPUs (AMD EPYC, Intel Xeon)."]}